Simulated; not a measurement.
{"property": "energy of slip along a plane", "host": "AlN", "host_structure": "wurtzite", "slip": "slip by 1/3[-1 2 -1 0] on (1 0 -1 0)", "condition": "+2% of biaxial strain", "series": ["The slip by 1/3[-1 2 -1 0] on (1 0 -1 0) in wurtzite AlN, by biaxial strain"], "definition": "It's the generalised stacking-fault energy: the excess over the perfect crystal, for each unit of area, as the crystal above a plane slips on that below. Its highest value is the unstable fault energy, and isn't a dislocation's Peierls barrier. On the straight path the atoms and the cell relax only along the normal. Its second half mirrors its first. No atom relaxes along the vector, and the plane keeps its smallest cell, so a lower route may exist. Where the plane has unlike gaps between its layers of atoms, the curve is for one of them, which the structure shows. The strain lies in the fault's plane, and the crystal is free along the normal.", "method": "r²SCAN, with plane waves and PAW, in a leaning periodic cell of 32 atoms with no vacuum, and one slip plane in its 21 Å. The learned potential PET-MAD mapped 121 shifts, up to 1.1 Å to either side of the straight path, in the unstrained neutral crystal. It found no route over 4% lower, and r²SCAN's top fell by under 2% when it was shaken and freed sideways. The plane waves faded out smoothly about a cutoff of 510 eV, with Gaussian smearing of 0.05 eV, and energies are taken to zero width. It was relaxed on 9×5×1 (generalised) k-points, and its energy is on 15×9×1 (generalised). The DFT code's search for lower electronic states ran on each final structure, and included magnetic ones. HSE06, PBEsol and LDA repeated the highest points as single points on r²SCAN's structures, at 480, 480 and 480 eV. The structures were scaled by 1.002 for PBEsol and 0.994 for LDA, which brings the pure host to that functional's own volume. HSE06 took the coarser mesh, and its energies add r²SCAN's change from that to the finer one. There is no spin–orbit coupling, and no vibration or temperature. Neighbours are listed out to 2.30 Å, or to 1.22 times the nearest one's distance if that is more.", "known_errors": "The energy of slip hasn't been checked against measurements. Cells half as long again moved six curves' tops by 0.3% on average. A search on a wider grid, with about four times the points, found no lower unbroken path for any of 20 curves drawn at random. The effect of strain or of carriers hasn't been checked against measurements.", "geometry_r2SCAN": {"vector_in_the_printed_cells_ang": [-3.169, 0.0, 0.0], "its_length_ang": 3.169, "gap_between_the_atomic_planes_ang": 1.782}, "straight_path": {"highest_energy_mJ_per_m2": {"r2SCAN": 2990, "HSE06": 2995, "PBEsol": 2700, "LDA": 2815}, "agreement": "The methods agree on the sign. They span 295, or 10% of their mean size.", "its_share_of_the_vector": 0.5, "steepest_slope_r2SCAN_GPa": 30.45, "curve_r2SCAN": {"share_of_the_vector": [0.083, 0.167, 0.25, 0.333, 0.417, 0.5], "energy_mJ_per_m2": [178, 686, 1424, 2205, 2784, 2990], "restoring_stress_GPa": [13.35, 24.48, 30.26, 27.22, 15.46, 0.0], "expansion_along_the_normal_ang": [0.01, 0.05, 0.1, 0.16, 0.21, 0.24], "gap_on_the_mesh_eV": [4.92, 4.7, 4.4, 4.14, 3.96, 3.89], "shortest_distance_across_the_plane_ang": ["N–Al 1.91", "Al–N 1.96", "Al–N 2.05", "N–Al 2.19", "N–Al 2.38", "Al–N 2.56"]}, "at_the_highest_point_r2SCAN": {"on_the_coarser_mesh_mJ_per_m2": 2990, "nearest_inequivalent_atoms": [{"element": "Al", "height_ang": -3.68, "neighbours_ang": "1 N at 1.888, 2 N at 1.907, 1 N at 1.925", "bader_charge_e": 2.5}, {"element": "N", "height_ang": -3.67, "neighbours_ang": "1 Al at 1.899, 2 Al at 1.910, 1 Al at 1.925", "bader_charge_e": -2.5}, {"element": "N", "height_ang": -1.89, "neighbours_ang": "1 Al at 1.888, 3 Al at 1.928", "bader_charge_e": -2.49}, {"element": "Al", "height_ang": -1.87, "neighbours_ang": "1 N at 1.899, 1 N at 1.925, 2 N at 1.940", "bader_charge_e": 2.49}, {"element": "Al", "height_ang": -0.98, "neighbours_ang": "3 N at 1.928", "bader_charge_e": 2.46}, {"element": "N", "height_ang": -0.94, "neighbours_ang": "1 Al at 1.925, 2 Al at 1.940", "bader_charge_e": -2.45}], "cell_ang": [[3.169, 0.0, 0.0], [0.0, 5.079, 0.0], [-1.585, 0.0, 21.52]], "atoms_ang": ["Al 0.000 0.005 0.773", "N 0.000 3.159 0.781", "N 1.585 0.620 1.641", "Al 1.585 2.544 1.648", "Al 1.585 0.005 3.434", "N 1.585 3.159 3.441", "N 0.000 0.620 4.303", "Al 0.000 2.544 4.307", "Al 0.000 0.005 6.098", "N 0.000 3.159 6.098", "N 1.585 0.620 6.969", "Al 1.585 2.544 6.962", "Al 1.585 0.005 8.766", "N 1.585 3.159 8.747", "N 0.000 0.620 9.702", "Al 0.000 2.544 9.660", "Al 1.585 0.005 11.622", "N 1.585 3.159 11.579", "N 0.000 0.620 12.534", "Al 0.000 2.544 12.515", "Al 0.000 0.005 14.319", "N 0.000 3.159 14.312", "N 1.585 0.620 15.184", "Al 1.585 2.544 15.183", "Al 1.585 0.005 16.974", "N 1.585 3.159 16.978", "N 0.000 0.620 17.841", "Al 0.000 2.544 17.847", "Al 0.000 0.005 19.633", "N 0.000 3.159 19.641", "N 1.585 0.620 20.500", "Al 1.585 2.544 20.508"]}}, "perfect_crystal_r2SCAN": {"space_group": "P6_3mc (186)", "unstrained_cell_to_which_the_indices_refer": {"a_ang": 3.107, "b_ang": 3.107, "c_ang": 4.979, "alpha": 90.0, "beta": 90.0, "gamma": 120.0}, "bulk_modulus_at_fixed_shape_and_sites_GPa": 211, "unstrained_gap_eV": 4.91, "stress_xx_yy_zz_GPa_tension_positive": [8.1, 8.4, 0.0], "atoms": [{"element": "Al", "neighbours_ang": "1 N at 1.896, 2 N at 1.908, 1 N at 1.925", "bader_charge_e": 2.5}, {"element": "N", "neighbours_ang": "1 Al at 1.896, 2 Al at 1.908, 1 Al at 1.925", "bader_charge_e": -2.5}]}, "run_times": ["r²SCAN relaxation of the perfect crystal, in the DFT code (4 atoms): 10 s on 8 vCPUs (AMD EPYC).", "a search of paths of slip on the learned potential PET-MAD (20 atoms): 26 s on 16 vCPUs (AMD EPYC).", "r²SCAN single points of the perfect crystal, in the DFT code (32 atoms): 143 s on 8 vCPUs (Intel Xeon).", "r²SCAN relaxations and single points along a slip, in the DFT code, 7 runs (32 atoms): 48 to 271 s each on 16 vCPUs (AMD EPYC, Intel Xeon).", "HSE06 single points on r²SCAN's structures, in the DFT code (32 atoms): 243 s on 16 vCPUs (Intel Xeon Platinum 8488C).", "PBEsol search for the perfect crystal's volume, in the DFT code (4 atoms): 4 s on 8 vCPUs (AMD EPYC).", "PBEsol single points on r²SCAN's structures, in the DFT code (32 atoms): 57 s on 16 vCPUs (Intel Xeon 6975P-C).", "LDA search for the perfect crystal's volume, in the DFT code (4 atoms): 4 s on 8 vCPUs (AMD EPYC).", "LDA single points on r²SCAN's structures, in the DFT code (32 atoms): 59 s on 16 vCPUs (Intel Xeon)."]}